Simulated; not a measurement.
{"formula": "Ba2CrN3", "space_group": "P-1", "property": "magnetic ground state among collinear orders", "method": {"name": "r²SCAN", "program": "dft", "known_error": "On insulators without a U in our tests, it told rightly whether a magnet has a net moment or is an antiferromagnet in 124 of 135, missed measured ordered moments by 0.4 μB on average, and gave an order to 9 of 22 that really have none. Its competing phases and elements may have used one too. Put on one zero, their energies agreed within 0.13 meV per atom in nine of ten, but about one magnetic run in fifty ended in another state."}, "caution": "Some of these results are doubtful; see the notes after them.", "structure": {"cell": {"a": 5.988, "b": 6.256, "c": 7.027, "alpha": 72.79, "beta": 67.5, "gamma": 63.74}, "sites": [["Ba", "2i", 0.0834, 0.1829, 0.1681], ["Ba", "2i", 0.34, 0.5591, 0.3065], ["Cr", "2i", 0.3671, 0.056, 0.6759], ["N", "2i", 0.1422, 0.3383, 0.732], ["N", "2i", 0.3169, 0.9221, 0.4968], ["N", "2i", 0.4046, 0.8493, 0.8932]], "relaxed_in": "r²SCAN", "starting_structure": "a guess, made by putting other elements into another crystal's structure, and relaxing or resizing it with learned potentials"}, "values": {"magnetic_order": "none", "kind_of_order_is_decided_in_this_method": true, "net_moment_μB_per_formula_unit": 0.0}, "ground_state": {"method": "r²SCAN", "program": "dft", "energy_above_hull_meV_per_atom": 0}, "notes_on_the_results": {"notes": ["Learned potentials relaxed some other structures of this formula and put them higher, and DFT didn't calculate them, so one may still be lower.", "No lower state came from starting with parallel or opposed spins.", "At its size, the gap in r²SCAN is typically 20 to 40% too narrow, by our tests, and can be under half the real one."]}}